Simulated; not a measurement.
{"formula": "Ba2Cu", "space_group": "C2/m", "property": "orbital make-up of the electronic states", "method": {"name": "r²SCAN, with Löwdin's projections of the states", "program": "our DFT code", "known_error": "In our tests on 61 crystals, our DFT code and VASP agreed within 0.05 eV on a centre and 1 point on a share nine times in ten, but another choice of orbitals often changes a share by 10 to 60% of itself, and typically moves a centre by 0.1 eV, or by 0.3 for an early metal's d and 0.7 for a metal's p."}, "notes": ["Our DFT code projects the states on free atoms' orbitals, made orthogonal by Löwdin's method, and our own script averages over energy, so counts and shares are approximate."], "caution": "Some of these results are doubtful; see the notes after them.", "values": {"filled_shells": null, "shares_at_the_fermi_level_percent": null}, "structure": {"cell": {"a": 15.134, "b": 4.442, "c": 10.145, "beta": 130.25}, "sites": [["Ba", "4i", 0.085, 0, 0.4009], ["Ba", "4i", 0.3262, 0, 0.9219], ["Cu", "4i", 0.4047, 0, 0.3475]], "relaxed_in": "r²SCAN", "starting_structure": "a guess, made by putting other elements into a known structure and scaling its cell"}, "ground_state": {"method": "r²SCAN", "program": "our DFT code", "energy_above_hull_meV_per_atom": 56, "magnetic_order": "ferromagnetic", "kind_of_order_is_decided_in_this_method": false}, "notes_on_the_results": {"notes": ["A run for this analysis departs from the ground state's: a moment differs by 0.16 μB. So one of the two isn't converged, or they are in different states. For that reason its figures, which follow, don't count as the crystal's values. Filled states per atom, of the shells that this analysis covers, with their centre, and in brackets their mean energies around the 10% and the 90% mark: Ba 5p, 6.0 electrons at −14.54 eV (−14.84 to −14.29); Cu 3d, 9.9 electrons at −2.84 eV (−3.15 to −2.48). Energies are from the Fermi level, and states are counted down to −12 eV, or −17 for Ba 5p. A shell may have gaps between its marks, and a little weight in a distant band can pull either one far out.", "A run for this analysis departs from the ground state's: a moment differs by 0.16 μB. So one of the two isn't converged, or they are in different states. For that reason its figures, which follow, don't count as the crystal's values. States at the Fermi level, per eV and per atom of each element: Ba 5d 1.074 and Cu 3d 0.051. So the states there are 77% Ba 5d, 2% Cu 3d and 21% in other orbitals. The d shell of Ba is wide enough to take in part of its neighbours' states, so its share can be too high. All the states, of both spins, per eV and atom: 0.930 at the Fermi level. Below it they average 1.051 over 0.3 eV and 0.633 over 1.5 eV, and above it 1.203 and 1.468. Within 1.5 eV of the Fermi level, and averaged over about 0.1 eV, that density is highest (1.72) at +0.50 eV. It is lowest (0.20) at the lower end of that range.", "The remaining notes are on the crystal's structure and ground state.", "Another structure of this formula, one built by analogy with a form of Ca₂Cu, in space group Pnma, lies 42 meV per atom below the crystal.", "The magnetic order is undecided, since no order with opposed spins was tried. DFT often gives a metal weak moments that the real one lacks, so this one's may not be real."]}, "run_times": {"this_property": ["Our DFT code, r²SCAN single point with density of states, 8 runs (6 atoms, 16×16×16 k-mesh for the density of states, spin-polarised): from 4.8 min (9×9×9 k-mesh) to 30 min (13×13×13 k-mesh) on 16 vCPUs, summing to 2.1 h.", "Of these, the runs added for the analysis of the shells (methods run: r²SCAN) used 15 vCPU-hours.", "Of these, the runs added for the analysis of the Fermi level (methods run: r²SCAN) used 18 vCPU-hours.", "A calculation may also rest on runs that weren't added for it."]}}